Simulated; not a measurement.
{"series": "Adsorption of the disubstituted silanes, SiH2X2, on bare bixbyite In₂O₃(111)", "what_changes": "the group X", "about": "These values are gathered from the members' own records, and the series may have further members that aren't given here. A pair of members is compared in the methods that have both. The methods disagree on it if two put it in opposite orders, each by more than any stated margin, and it's otherwise too close to tell if one is within that margin. Signs are counted likewise. A percentage is null where the mean size is within the margin. Agreement between methods doesn't show that they're right.", "quantities": [{"quantity": "adsorption energy, in eV", "methods_and_checks": ["Plane-wave PAW DFT, with one adsorbate in a periodic slab's cell. A learned potential proposed the poses, r²SCAN+rVV10 relaxed the best, and the other functionals took its lowest structure, which they relaxed again on metals and left as it was elsewhere, so another form may be lower in them. Each value is for the lowest structure found in which the adsorbate stays whole, counted from the clean slab and the free adsorbate, and is negative for binding. A member that reacted in every start, or in effect in its lowest structure, is missing. Reactions weren't searched for and no barrier was calculated, so a member with no remark on a lower product may be only metastable too. Members can also differ in their cell, as each one's coverage shows, and unlike surfaces in their slab's thickness and in how fully they're ended."], "members": [{"member": "SiH2Cl2", "note": "0.6 per nm²; Si bonded to the surface's O at 1.78 Å; the search also met a lower product of a reaction, at -3.11 eV in r²SCAN+rVV10; its class is unchecked against measurements", "r²SCAN+rVV10": -0.99, "rev-vdW-DF2": -0.69, "RPBE-D3": -0.55, "HSE06-D3": -1.17, "ωB97M-V": -1.01}, {"member": "SiH2I2", "note": "0.6 per nm²; Si bonded to the surface's O at 1.71 Å; the search also met a lower product of a reaction, at -3.82 eV in r²SCAN+rVV10; its class is unchecked against measurements", "r²SCAN+rVV10": -1.15, "rev-vdW-DF2": -0.78, "RPBE-D3": -0.67, "HSE06-D3": -1.42, "ωB97M-V": -1.05}, {"member": "SiH2(NEt2)2", "note": "0.6 per nm²; Si bonded to the surface's O at 1.73 Å; the search also met a lower product of a reaction, at -2.67 eV in r²SCAN+rVV10; that product may have a partly filled band, so its energy may depend more than usual on the coverage; its class is unchecked against measurements; its own record has a doubt", "r²SCAN+rVV10": -2.18, "rev-vdW-DF2": -1.59, "RPBE-D3": -1.43, "HSE06-D3": -2.24, "ωB97M-V": -2.27}, {"member": "SiH2(NHtBu)2", "note": "0.6 per nm²; Si bonded to the surface's O at 1.73 Å, hydrogen-bonded; the search also met a lower product of a reaction, at -4.15 eV in r²SCAN+rVV10; that product may have a partly filled band, so its energy may depend more than usual on the coverage; its class is unchecked against measurements; its own record has a doubt", "r²SCAN+rVV10": -2.07, "rev-vdW-DF2": -1.58, "RPBE-D3": -1.45, "HSE06-D3": -2.2, "ωB97M-V": -2.13}], "agreement": {"margin": 0.05, "all methods": {"on_each_member's_sign": {"agree": 4, "disagree": 0}, "on_each_pair's_order": {"agree": 4, "disagree": 0, "too_close_to_tell": 2}}, "rev-vdW-DF2 against r²SCAN+rVV10": {"on_each_member's_sign": {"agree": 4, "disagree": 0}, "on_each_pair's_order": {"agree": 5, "disagree": 0, "too_close_to_tell": 1}, "mean_difference": 0.437, "mean_absolute_difference_as_percent_of_the_mean_size": 27.4, "mean_absolute_difference_in_changes_between_members_as_percent_of_their_mean_size": 22.0}, "RPBE-D3 against r²SCAN+rVV10": {"on_each_member's_sign": {"agree": 4, "disagree": 0}, "on_each_pair's_order": {"agree": 5, "disagree": 0, "too_close_to_tell": 1}, "mean_difference": 0.573, "mean_absolute_difference_as_percent_of_the_mean_size": 35.8, "mean_absolute_difference_in_changes_between_members_as_percent_of_their_mean_size": 23.8}, "HSE06-D3 against r²SCAN+rVV10": {"on_each_member's_sign": {"agree": 4, "disagree": 0}, "on_each_pair's_order": {"agree": 5, "disagree": 0, "too_close_to_tell": 1}, "mean_difference": -0.16, "mean_absolute_difference_as_percent_of_the_mean_size": 10.0, "mean_absolute_difference_in_changes_between_members_as_percent_of_their_mean_size": 15.1}, "ωB97M-V against r²SCAN+rVV10": {"on_each_member's_sign": {"agree": 4, "disagree": 0}, "on_each_pair's_order": {"agree": 5, "disagree": 0, "too_close_to_tell": 1}, "mean_difference": -0.0175, "mean_absolute_difference_as_percent_of_the_mean_size": 4.2, "mean_absolute_difference_in_changes_between_members_as_percent_of_their_mean_size": 13.6}}}]}